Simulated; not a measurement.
{"formula": "FrCmTe2", "space_group": "R-3m", "property": "orbital make-up of the electronic states", "method": {"name": "r²SCAN+rVV10, with Löwdin's projections of the states", "program": "our DFT code", "known_error": "In our tests on 61 crystals, our DFT code and VASP agreed within 0.05 eV on a centre and 1 point on a share nine times in ten, but another choice of orbitals often changes a share by 10 to 60% of itself, and typically moves a centre by 0.1 eV, or by 0.3 for an early metal's d and 0.7 for a metal's p."}, "notes": ["Our DFT code projects the states on free atoms' orbitals, made orthogonal by Löwdin's method, and our own script averages over energy, so counts and shares are approximate.", "A shell's centre is the mean energy of the middle 80% of its filled states, over all its element's atoms, and its marks are the means around their 10% and 90% points. Its count includes its share of the bonds, so a formally empty shell has one too.", "Energies are from the valence-band top, and states are counted down to −12 eV, or −17 for Cm 6d, Te 5s and Te 5p. A shell may have gaps between its marks, so its centre is a mean and needn't be a level. Weight in a distant band can pull a mark far out, and the centre too.", "In reality the 5f states of Cm are much changed by spin–orbit coupling and by correlation, which are left out, so their figures are only a rough guide.", "The shares of the highest filled and the lowest empty state are means over any states that are degenerate with them. Those within 0.3 eV can differ, since a flatter band nearby can outweigh that state.", "The rest of the states lies in shells that aren't named, such as most elements' outer s, or in no orbital, as between the atoms. Most metals' empty p shells aren't projected on, so their neighbours' counts and shares take in part of that weight.", "The d shell of Cm is wide enough to take in part of the neighbours' states, so its weight in the filled states can be too high.", "These states are calculated without spin–orbit coupling, which would split Te 5p.", "The remaining notes are on the crystal's structure and ground state.", "Nearly all the compounds of Cm and Fr from which the hull is built are copies of like elements' compounds, so a missing competing phase is likelier than usual.", "The gap in r²SCAN+rVV10 is typically 20 to 30% too narrow, by our tests.", "With spin–orbit coupling a gap in r²SCAN+rVV10 is usually too narrow, so it needn't be nearer the real one than the gap without.", "r²SCAN+rVV10 can choose the wrong magnetic order, or give one to a crystal that really has none."], "values": {"filled_shells": {"Cm 6d": {"electrons_per_atom": 1.9, "centre_eV": null, "lower_mark_eV": null, "upper_mark_eV": -1.0}, "Cm 5f": {"electrons_per_atom": 7.1, "centre_eV": -3.1, "lower_mark_eV": -3.2, "upper_mark_eV": -2.7}, "Te 5s": {"electrons_per_atom": 1.7, "centre_eV": -10.06, "lower_mark_eV": -10.4, "upper_mark_eV": -9.0}, "Te 5p": {"electrons_per_atom": 4.7, "centre_eV": -1.49, "lower_mark_eV": -2.8, "upper_mark_eV": -0.6}}, "shares_within_0.3_eV_of_the_valence_band_top_percent": {"Te 5p": 85, "Cm 5f": 9, "Cm 6d": 3, "the rest": 3}, "shares_within_0.3_eV_of_the_conduction_band_bottom_percent": {"Cm 6d": 54, "Cm 5f": 21, "Te 5p": 4, "the rest": 20}, "shares_of_the_highest_filled_state_percent": {"Te 5p": 88, "Cm 5f": 11, "the rest": 1}, "shares_of_the_lowest_empty_state_percent": {"Cm 6d": 69, "Te 5p": 4, "the rest": 27}}, "structure": {"cell": {"a": 4.585, "c": 27.121}, "sites": [["Fr", "3a", 0, 0, 0], ["Cm", "3b", 0, 0, 0.5], ["Te", "6c", 0, 0, 0.23]], "relaxed_in": "r²SCAN+rVV10", "starting_structure": "a guess, made by putting other elements into another crystal's structure, with its cell estimated from like compounds, by learned potentials and a fit to DFT's volumes"}, "ground_state": {"method": "r²SCAN+rVV10", "program": "our DFT code", "energy_above_hull_meV_per_atom": 0, "magnetic_order": "antiferromagnetic"}, "notes_on_the_results": {"notes": ["Part of Cm 6d lies far down, among the s bands, which pull its lower mark down to −10.0 eV, and can pull its centre too, which comes out at −2.63 eV, so neither is given as a value."]}, "run_times": {"this_property": ["Our DFT code, r²SCAN+rVV10 single point with density of states (8 atoms, 144 k-points, 1,183-point k-mesh for the density of states, spin-polarised): 3.8 min on 16 vCPUs (Intel Xeon)."]}}